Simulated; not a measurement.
{"formula": "SrMnGe", "space_group": "P4/nmm", "property": "phonon spectrum", "method": {"name": "harmonic phonons by finite displacements in r²SCAN+rVV10", "program": "The DFT code for the forces and phonopy 4.13 for the interpolation, with our own scripts for the force constants and sums", "known_error": "In our tests on crystals that r²SCAN makes magnetic metals, the highest optical frequency at Γ, without any longitudinal shift, was typically 4% from the measured one and at worst 19% (12 crystals), but it gave a stable ferromagnet (hcp Co) a large imaginary mode in two programs."}, "notes": ["The force constants are from frozen waves at 6 distinct wavevectors, on a superlattice that is at least 8 Å across.", "The electrons are smeared by 0.15 eV, which weakens any anomaly that comes from the Fermi surface.", "On a superlattice under 10 Å across the displacements may be off by 5% or more, since it has few of the long waves on which they rest.", "The sums over the modes are given whether or not the crystal survives to each temperature, and leave out anharmonicity, thermal expansion, the electrons' part and the spins' part.", "The k-points can move a metal's low modes far: in our tests a denser mesh raised one by half in one metal, and made a large imaginary one real in another.", "An instability that the Fermi surface causes between the calculated wavevectors could be missed, as could a weak one to a uniform strain.", "The Debye temperature is that of a Debye spectrum with the same mean frequency, and can lie far from the usual one, which rests on the sound waves.", "The dispersion's lines are in the reciprocal axes of the conventional cell, and run from Γ up to the wave that doubles the primitive cell. A point with * is interpolated, which is least sure for the lowest branches, and can make a real mode imaginary. On a superlattice under 10 Å across, a low mode with * can be off by half or more, as one was in our test of HfVGe.", "The remaining notes are on the crystal's structure and ground state.", "A crystal with this formula and space group has been made, but this one began from another, predicted structure, and needn't have the same arrangement of atoms.", "r²SCAN+rVV10 can choose the wrong magnetic order, or give one to a crystal that really has none."], "caution": "Some of these results are doubtful; see the notes after them.", "values": {"has_imaginary_modes": false, "highest_frequency_cm-1": 219, "optical_frequencies_at_gamma_cm-1": [101, 101, 119, 119, 124, 127, 127, 127, 155, 175, 194, 194, 195, 195, 217], "frequencies_at_zone_boundary_cm-1": {"Z": [45, 45, 66, 83, 83, 98, 115, 115, 136, 136, 145, 161, 175, 194, 194, 194, 194, 219], "A": [78, 78, 100, 100, 121, 121, 130, 130, 134, 134, 158, 158, 168, 168, 200, 200, 200, 200], "X": [86, 86, 94, 94, 109, 109, 116, 116, 138, 138, 155, 155, 180, 180, 192, 192, 206, 206], "R": [86, 86, 89, 89, 96, 96, 114, 114, 153, 153, 156, 156, 182, 182, 193, 193, 203, 203], "M": [92, 92, 94, 94, 120, 120, 127, 127, 131, 131, 157, 157, 169, 169, 199, 199, 200, 200]}, "dispersion_cm-1": {"(ζ, 0, 0)": {"ζ = 0": [0, 0, 0, 101, 101, 119, 119, 124, 127, 127, 127, 155, 175, 194, 194, 195, 195, 217], "ζ = 1/8*": [28, 30, 44, 102, 102, 112, 117, 118, 127, 135, 138, 154, 174, 194, 194, 194, 196, 216], "ζ = 1/4*": [54, 58, 83, 96, 101, 106, 114, 124, 130, 139, 144, 154, 174, 191, 193, 193, 201, 212], "ζ = 3/8*": [76, 83, 89, 91, 106, 111, 117, 121, 128, 142, 150, 156, 177, 186, 193, 193, 204, 208], "ζ = 1/2": [86, 86, 94, 94, 109, 109, 116, 116, 138, 138, 155, 155, 180, 180, 192, 192, 206, 206]}, "(ζ, ζ, 0)": {"ζ = 0": [0, 0, 0, 101, 101, 119, 119, 124, 127, 127, 127, 155, 175, 194, 194, 195, 195, 217], "ζ = 1/8*": [41, 42, 58, 98, 108, 108, 115, 123, 126, 136, 141, 153, 173, 193, 195, 195, 197, 214], "ζ = 1/4*": [74, 76, 85, 88, 113, 119, 124, 127, 134, 135, 137, 155, 167, 187, 196, 198, 201, 207], "ζ = 3/8*": [80, 87, 92, 104, 118, 124, 126, 127, 132, 134, 148, 161, 161, 178, 199, 200, 200, 201], "ζ = 1/2": [92, 92, 94, 94, 120, 120, 127, 127, 131, 131, 157, 157, 169, 169, 199, 199, 200, 200]}, "(0, 0, ζ)": {"ζ = 0": [0, 0, 0, 101, 101, 119, 119, 124, 127, 127, 127, 155, 175, 194, 194, 195, 195, 217], "ζ = 1/8*": [15, 15, 21, 99, 99, 118, 118, 119, 129, 129, 132, 156, 175, 194, 194, 195, 195, 217], "ζ = 1/4*": [29, 29, 41, 93, 93, 112, 116, 116, 133, 133, 138, 158, 175, 194, 194, 194, 194, 218], "ζ = 3/8*": [40, 40, 58, 87, 87, 103, 116, 116, 135, 135, 143, 160, 175, 194, 194, 194, 194, 219], "ζ = 1/2": [45, 45, 66, 83, 83, 98, 115, 115, 136, 136, 145, 161, 175, 194, 194, 194, 194, 219]}}, "density_of_states": {"bin_width_cm-1": 20, "percent_of_modes": [0, 1, 2, 7, 12, 15, 17, 13, 7, 17, 10]}, "mean_frequency_cm-1": 140, "mean_frequency_by_element_cm-1": {"Sr": 114, "Mn": 161, "Ge": 145}, "debye_temperature_of_the_mean_frequency_K": 268, "widest_gap_cm-1": 0, "zero_point_energy_meV_per_atom": 26.0, "vibrational_free_energy_meV_per_atom": {"50 K": 25, "100 K": 21, "200 K": 0, "298 K": -33, "600 K": -178, "1000 K": -430}, "vibrational_entropy_J_per_K_mol_atoms": {"50 K": 3.8, "100 K": 13.1, "200 K": 27.4, "298 K": 36.8, "600 K": 53.8, "1000 K": 66.5}, "isochoric_heat_capacity_J_per_K_mol_atoms": {"50 K": 8.6, "100 K": 17.8, "200 K": 22.8, "298 K": 23.9, "600 K": 24.7, "1000 K": 24.9}, "isochoric_specific_heat_at_298_K_J_per_g_K": 0.334, "mean_on_site_force_constant_N_per_m": {"Sr": 72, "Mn": 90, "Ge": 98}, "rms_displacement_along_one_axis_at_298_K_Å": {"Sr": 0.095, "Mn": 0.093, "Ge": 0.089}, "rms_displacement_along_one_axis_at_0_K_Å": {"Sr": 0.043, "Mn": 0.047, "Ge": 0.043}, "rms_displacement_by_axis_at_298_K_Å": {"Sr": {"c": 0.099, "perpendicular to c": 0.093}, "Mn": {"c": 0.091, "perpendicular to c": 0.094}, "Ge": {"c": 0.099, "perpendicular to c": 0.084}}}, "structure": {"origin_choice": 2, "cell": {"a": 4.378, "c": 7.426}, "sites": [["Sr", "2c", 0.25, 0.25, 0.3306], ["Mn", "2a", 0.75, 0.25, 0], ["Ge", "2c", 0.25, 0.25, 0.7976]], "relaxed_in": "r²SCAN+rVV10", "starting_structure": "a guess, made by putting other elements into a structure that a learned potential had relaxed, and scaling its cell"}, "ground_state": {"method": "r²SCAN+rVV10", "program": "dft", "energy_above_hull_meV_per_atom": 0, "magnetic_order": "antiferromagnetic"}, "notes_on_the_results": {"notes": ["The zone's boundary is listed only where a wave doubles the cell. The softest mode there has 39% of its kinetic energy on Ge, 32% on Mn and 29% on Sr, and moves the atoms mostly perpendicular to c.", "The spectrum has no gap wider than 6 cm⁻¹.", "It's calculated as a metal, without LO–TO splitting, so if the real crystal has a gap, the top of each band of modes may be too low.", "The forces are those of its calculated antiferromagnetic order at 0 K.", "The remaining notes are on the crystal's structure and ground state.", "The crystal's relaxation moved far from the starting structure.", "The crystal's strongest bonds, judged by their lengths, formed layers before its relaxation, and now form a three-dimensional network.", "Calculated moments can open a gap as narrow as this crystal's in one that is really a metal, as r²SCAN's do in TaSe₂, though a real gap may also be wider."]}, "run_times": {"this_property": ["r²SCAN+rVV10 single point, 20 runs (spin-polarised): from 15 s (12 atoms, 384 k-points) to 2.1 min (24 atoms, 192 k-points) on 16 vCPUs (AMD EPYC), summing to 28 min.", "phonopy, phonon spectrum and thermal properties from given force constants (6 atoms): 1 s on 4 vCPUs (Intel Xeon).", "phonopy, phonon density of states from given force constants (6 atoms): 1 s on 4 vCPUs (Intel Xeon).", "phonopy, phonon dispersion from given force constants (6 atoms): 1 s on 4 vCPUs (Intel Xeon).", "Together these used 7.6 vCPU-hours."]}}